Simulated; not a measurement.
{"formula": "LaPt4P6", "space_group": "C2/c", "property": "plasma frequency and Fermi velocity", "method": {"name": "r²SCAN", "program": "The DFT code and BoltzTraP2 26.3.1", "known_error": "In our tests on 28 metals, its plasma frequencies missed the measured ones by 13% in the median and were mostly too high, most of all in the magnets Fe and FeSn, at 1.7 and 2.6 times the measured."}, "notes": ["BoltzTraP2 interpolated the bands from 1098 irreducible k-points. The sums over the Fermi surface are at 300 K, without spin–orbit coupling. The plasma frequency is Drude's, unscreened. All electrons are taken to have one mean free path λ, which isn't calculated. Correlations that make electrons heavier are left out."], "structure": {"cell": {"a": 8.277, "b": 8.062, "c": 11.523, "beta": 90.56}, "sites": [["La", "4e", 0, 0.0845, 0.25], ["Pt", "4a", 0, 0, 0], ["Pt", "4b", 0, 0.5, 0], ["Pt", "8f", 0.2206, 0.2159, 0.7502], ["P", "8f", 0.108, 0.4853, 0.6944], ["P", "8f", 0.1369, 0.2469, 0.9493], ["P", "8f", 0.2503, 0.3646, 0.4484]], "relaxed_in": "r²SCAN", "starting_structure": "a guess, made by putting other elements into another crystal's structure, and relaxing or resizing it with learned potentials"}, "values": {"plasma_frequency_eV": 2.28, "rms_fermi_velocity_1e5_m_per_s": 3.29, "resistivity_times_mean_free_path_1e-16_ohm_m2": 36.4, "lowest_plasma_frequency_eV": 1.77, "highest_plasma_frequency_eV": 2.99, "resistivity_times_mean_free_path_along_best_axis_1e-16_ohm_m2": 26.2, "resistivity_times_mean_free_path_along_worst_axis_1e-16_ohm_m2": 47.1}, "ground_state": {"method": "r²SCAN", "program": "dft", "energy_above_hull_meV_per_atom": 44, "magnetic_order": "none"}, "notes_on_the_results": {"notes": ["The plasma frequency is 2.99 eV at 7° from the normal to the ab plane, 1.90 at 7° from a and 1.77 along b, with a root mean square of 2.28. On their own k-mesh, these sums have 0.32 states per eV and atom at the Fermi level.", "The resistivity times λ is 26.2 × 10⁻¹⁶ Ω m² at 13° from the normal to the ab plane, 43.7 at 13° from a and 47.1 along b, with a harmonic mean of 36.4.", "The remaining notes are on the crystal's structure and ground state.", "The ground state's Fermi level lies about 0.8 eV above a gap of about 0.4 eV, with 2 electrons between them for every 22 atoms."]}, "run_times": {"this_property": ["r²SCAN single point with band energies, 7 runs (22 atoms, 128 k-points): from 18 s (bands at 57 k-points) to 78 s (bands at 1,098 k-points) on 16 vCPUs (AMD EPYC), summing to 5.3 min.", "BoltzTraP2, band interpolation and Boltzmann transport, 4 runs (22 atoms, 4 bands): from 2 s (150 irreducible k-points) to 5 s (1,098 irreducible k-points) on 4 vCPUs (Intel Xeon), summing to 13 s.", "Together these used 86 vCPU-minutes."]}}